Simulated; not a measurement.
{"material": "A free film of non-polar orthorhombic (Pbcn) ZrO2 with (111) faces, 5 layers of cations thick, at +3% biaxial strain, bare", "series": ["A free film of non-polar orthorhombic (Pbcn) ZrO2 with (111) faces, 5 layers of cations thick, bare. What changes is the strain.", "A free film of ZrO2 with faces that come from the fluorite cube's {111}, 5 layers of cations thick, at +3% biaxial strain, bare. What changes is the phase and its face.", "A free film of a compound in the phase non-polar orthorhombic (Pbcn) with (111) faces, 5 layers of cations thick, at +3% biaxial strain, bare. What changes is the compound."], "method": "Plane-wave PAW r²SCAN+rVV10 in VASP 6.6.1, with static nuclei, on structures that the learned potential PET-MAD proposed.", "no_result": "Under this strain the crystal itself leaves its phase in r²SCAN+rVV10: an atom moves by 0.5 Å.", "run_times": ["a crystal's r²SCAN+rVV10 relaxation in VASP, with steps from PET-MAD, 2 runs (12 atoms): 714 to 835 s each on 16 vCPUs (AMD EPYC, Intel Xeon).", "a crystal's r²SCAN+rVV10 relaxation in VASP, with steps from PET-MAD (12 atoms): 5,363 s on 8 vCPUs (AMD EPYC)."]}